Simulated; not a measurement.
{"reaction": "Al(N(CH3)2)3 + F → Al(CH3NCH2)(N(CH3)2)2 + HF", "what": "Abstraction in the gas: F takes H from C.", "about": "One reaction of two uncharged molecules in the gas. The first is a precursor for atomic layer or chemical vapour deposition, a fragment of one or the product of its earlier exchanges, and the other a co-reactant, etchant, by-product or radical that it may meet. Such reactions run where doses overlap, and are only analogues of those on a surface. The reaction was listed by rule, so the same pair may react faster in another way, and its molecules may never have been made. Each is taken as a monomer, though some, such as BH3 and many of Al's, dimerise. Formulas show which atoms are joined, and no multiple bonds.", "method": {"program": "PySCF 2.15.1, in Gaussian basis sets with density fitting. Elements beyond Kr have scalar-relativistic core potentials, and lighter ones no relativity.", "search": "The learned potential OrbMol-v2 searched each molecule's shapes, conformers and spins. It sought the path from random guesses with the bonds half made, and by drawing the free molecules together, and followed each saddle down on both sides. Isomers of one complex are taken to interconvert freely.", "structures": "The lowest few forms of each molecule and the lowest path's saddles were relaxed in ωB97X-D3(BJ), in def2-TZVP with def2-SVP on C and H. So were that path's intermediates, and the reactants' complex and the deepest one where the potential binds them by over 34 kJ/mol, in one whole spin. That functional also gave the harmonic vibrations (by finite differences), the dipoles, the Mayer bond orders and the Hirshfeld charges, whose free atoms are spherical, spin-restricted Hartree–Fock ones.", "energies": "Single points on those structures in def2-TZVPD, with no counterpoise correction. ωB97M-V is the main method, and each molecule has the spin that is lowest in it. Open shells are unrestricted, and so is a singlet saddle, pair's complex or molecule with a partly filled d shell, where ωB97X-D3(BJ) finds that lower. Those states were tested for stability only in that functional, from which the others start. The d⁰ molecules of Cr, Ru and Os were tested too, unless a doubt says otherwise, but are taken as open shells only where all four functionals prefer that by 8 kJ/mol or more, since exact exchange favours it. Other singlet molecules are restricted and untested. r²SCAN has no exact exchange, and usually puts barriers too low. Spin–orbit coupling is left out, but for the levels of free O, OH and halogen atoms, which are from separate first-order PBE0 runs in our DFT code.", "thermal_terms": "Ideal gases at 1 bar, of rigid rotors with unscaled harmonic vibrations, each in one conformer. The entropy of modes under about 100 cm⁻¹ is damped by Grimme's formula. All the methods share these terms.", "rates": "Transition-state theory from the free reactants over each saddle, with Eckart's tunnelling. That is in series with their meeting, as hard spheres 5 Å across, and with the products' parting, by detailed balance with such a meeting (or for a single product, with its falling apart at kT/h). They're forward rates, in the limit of high pressure, with any complex in a steady state. An error of 10 kJ/mol changes one eightfold at 300 °C. The shared entropies' error can be tenfold too, and isn't in the spread."}, "known_errors": ["Against measurements on small molecules, ωB97M-V missed three of our five marks. Its reaction enthalpies are off by 7 kJ/mol on average (8%) in 27 cases with no transition metal, which passed, and by 20 (24%) in 14 with one, which missed. Its 16 rates of abstraction are off threefold on average, which passed. Its 12 other rates are off twentyfold, and their changes between like cases by 106%, which missed. The worst are its only two of transition metals: Ti(NMe2)4 with NH3 is ten million times too slow, for no known reason, and Fe(CO)4 with H2, which changes spin, 20,000 times too fast. Its 20 activation energies are off by 7 kJ/mol (42%), which missed. In that order CCSD(T), which lacks that Ti case, is off by 6%, 16%, elevenfold, eightfold and 21%. Four more cases have no calculated rate. Nearly all the rates are of silanes and germanes, and none is of Mo, W, Ru, Rh or Ir, nor of an exchange between centres, a silylation, an addition to an oxo or a transfer of O.", "In 47 random cases with a rate, most of them small, a separate search from other random starts gave one over ten times higher in 1 (2%), by 300,000 times, and over ten times lower in 2.", "DFT refines only the potential's lowest saddle for a stage, unless that fails. "], "molecules": {"Al(N(CH3)2)3": {"spin": "singlet", "reacting_bonds": ["C–H 1.11 Å, order 0.95"], "charges_e": ["Al +0.58", "C -0.07"], "dipole_D": 0.0, "symmetry_number": 6}, "F": {"spin": "doublet", "dipole_D": 0.0, "symmetry_number": 1}, "Al(CH3NCH2)(N(CH3)2)2": {"spin": "doublet", "charges_e": ["Al +0.59"], "dipole_D": 1.13, "symmetry_number": 1}, "HF": {"spin": "singlet", "reacting_bonds": ["F–H 0.93 Å, order 0.97"], "charges_e": ["F -0.22"], "dipole_D": 1.9, "symmetry_number": 1}}, "reaction_enthalpy_at_298_K_kJ_mol": {"ωB97M-V": -183.7, "PW6B95-D3(BJ)": -186.9, "PBE0-D3(BJ)": -184.6, "r²SCAN-D4": -194.7, "range": "11.0 kJ/mol, 6% of their mean size", "signs": "agree"}, "of_which_zero_point_kJ_mol": -12.2, "reaction_entropy_at_298_K_J_mol_K": 37.6, "ωB97M-V_reaction_free_energy_at_1_bar_kJ_mol": {"100 °C": -197.9, "200 °C": -202.0, "300 °C": -206.3, "400 °C": -210.6}, "paths": [{"whole_spin": "doublet", "tries": 88, "path": "The lowest found. A lower one may exist.", "stages": [{"no_barrier": "On the potential the free products can fall together into the reactants' complex with no barrier. ωB97X-D3(BJ) single points at 19 places on that approach, from +4 to -253 kJ/mol over those molecules in their lowest spins, show none over 4 kJ/mol, though one between two of them wouldn't show, and that functional and basis tend to bind more than ωB97M-V does."}], "lowest_complexes_found": [{"what": "the reactants' complex", "enthalpy_over_the_free_reactants_at_298_K_kJ_mol": {"ωB97M-V": -409.6, "PW6B95-D3(BJ)": -433.5, "PBE0-D3(BJ)": -426.6, "r²SCAN-D4": -461.5, "range": "51.9 kJ/mol, 12% of their mean size", "signs": "agree"}, "entropy_at_298_K_J_mol_K": -116.4, "parting": ["C–H 1.10 Å, order 0.95"], "forming": ["F–H 2.60 Å, order 0.00"], "other_bonds_between_the_two": ["Al–F 1.68 Å, order 1.05"], "charge_on_the_first_reactants_atoms_e": 0.33, "spin_on_them": 1.0}]}], "rates": {"no_saddle": "The methods enter only by the reaction's free energy, so their agreement says nothing of the rate's error.", "°C": [100, 200, 300, 400], "log10_rate_constant_cm3_per_molecule_and_s": {"hard spheres": [-9.3, -9.2, -9.2, -9.1]}, "ωB97M-V_log10_chance_per_collision": [0.0, 0.0, 0.0, 0.0], "ωB97M-V_limited_at_300_°C_by": "the reactants' meeting, so this is only a ceiling, and the need to line up can make the real rate far lower"}, "doubts": ["Some of these results are doubtful; see the notes after them."], "notes_on_the_results": {"doubts": ["At 100 °C and 1 bar a complex's free energy in ωB97M-V is 168 kJ/mol under both the free reactants' and the products'. So once collisions have cooled it the pair can be held there, and the products may come far more slowly than this rate, which counts only free reactants."]}, "run_times": ["search over shapes, conformers and spins, with the learned potential OrbMol-v2, 2 runs (27 to 28 atoms): 93 to 123 s each on 16 vCPUs (AMD EPYC).", "ωB97X-D3(BJ) relaxations and vibrations, and single points in four functionals, in PySCF (28 atoms): 1,302 s on 16 vCPUs (AMD EPYC).", "ωB97X-D3(BJ) relaxations and vibrations, and single points in four functionals, in PySCF, 2 runs (1 to 2 atoms): 7 to 10 s each on 4 vCPUs (AMD EPYC, Intel Xeon).", "ωB97X-D3(BJ) relaxations and vibrations, and single points in four functionals, in PySCF (27 atoms): 4,614 s on 8 vCPUs (AMD EPYC).", "search over shapes, conformers and spins, with the learned potential OrbMol-v2 (2 atoms): 12 s on 4 vCPUs (AMD EPYC).", "search for a reaction's path, with the learned potential OrbMol-v2 (29 atoms): 1,393 s on 16 vCPUs (AMD EPYC).", "ωB97X-D3(BJ) single points along a path, in PySCF (29 atoms): 1,190 s on 16 vCPUs (AMD EPYC).", "ωB97X-D3(BJ) relaxation of a complex, its vibrations, and single points in four functionals, in PySCF (29 atoms): 4,107 s on 16 vCPUs (Intel Xeon)."]}